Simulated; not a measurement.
{"formula": "Cs3SnPS7", "space_group": "P-1", "property": "band gap", "method": {"name": "HSE06, without phonons or spin–orbit coupling, but for the values that name the coupling", "program": "dft", "known_error": "In our tests on 150 semiconductors to which it gave 1 to 4 eV, HSE06 missed the measured gap by 0.3 eV on average, and was up to about 1 eV too narrow in ionic ones."}, "notes": ["The change that spin–orbit coupling makes to the gap is from HSE06 made self-consistent with it.", "Coordinates of k are in the reciprocal axes of the conventional cell."], "structure": {"cell": {"a": 7.223, "b": 9.333, "c": 11.959, "alpha": 79.04, "beta": 87.58, "gamma": 69.88}, "sites": [["Cs", "2i", 0.0527, 0.462, 0.3012], ["Cs", "2i", 0.3341, 0.8841, 0.0983], ["Cs", "2i", 0.3647, 0.8106, 0.4739], ["Sn", "2i", 0.4136, 0.5911, 0.8622], ["P", "2i", 0.2149, 0.0563, 0.7216], ["S", "2i", 0.0279, 0.9207, 0.7128], ["S", "2i", 0.072, 0.776, 0.8689], ["S", "2i", 0.1453, 0.1897, 0.565], ["S", "2i", 0.1422, 0.1664, 0.8526], ["S", "2i", 0.3146, 0.4149, 0.0229], ["S", "2i", 0.4763, 0.4825, 0.6987], ["S", "2i", 0.49, 0.8941, 0.7403]], "relaxed_in": "r²SCAN+rVV10", "starting_structure": "a guess, made by putting other elements into another crystal's structure, and relaxing or resizing it with learned potentials"}, "values": {"band_gap_eV": 3.16, "gap_type": "indirect", "valence_top_at": "zone-boundary point k = (0.5, 0.5, 0.5)", "conduction_bottom_at": "zone-boundary point k = (0.5, 0, −0.5)", "least_direct_gap_eV": 3.25, "least_direct_gap_at": "zone-boundary point k = (0.5, 0, −0.5)", "band_gap_with_spin_orbit_eV": 3.16, "least_direct_gap_with_spin_orbit_eV": 3.25}, "ground_state": {"method": "r²SCAN+rVV10", "program": "dft", "energy_above_hull_meV_per_atom": 0, "band_gap_eV": 2.44, "band_gap_with_spin_orbit_eV": 2.45, "magnetic_order": "none"}, "run_times": {"this_property": ["HSE06 single point with band energies (24 atoms, 12 k-points, bands at 6 k-points): 20 s on 32 vCPUs (Intel Xeon).", "HSE06 single point with band energies (24 atoms, 6 k-points, bands at 2 k-points): 17 s on 16 vCPUs (AMD EPYC).", "HSE06+SOC single point with band energies (24 atoms, 6 k-points, bands at 2 k-points): 83 s on 32 vCPUs (Intel Xeon).", "Together these used 59 vCPU-minutes."]}}